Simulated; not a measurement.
{"material": "Pmmn CrSBr(001) on F-43m InAs(110)", "family": "junctions of semiconductors and insulators", "design": {"substrate": "InAs", "film": "CrSBr", "fit": 1}, "method": "One abrupt interface between two stoichiometric slabs in vacuum, at 0 K, with the film strained to the substrate. Indices are on the axes of each space group's standard setting. Each crystal was relaxed beforehand in r²SCAN+rVV10 in VASP. The learned potential PET-MAD ranked its faces and endings, and with D3 chose the arrangement, and but for magnetic metals and some other magnets set the film's thinning and inner displacements and each slab's far face, which DFT holds as they are. r²SCAN+rVV10 in our DFT code (PAW, 480 eV, dipole correction) relaxed up to 6 Å on each side of the interface, and the same atoms of each slab alone, for up to three pairs of endings. The values are those of the pair with the highest work of separation less the cost of its two cuts, which is the potential's less what the bare slabs gain in DFT. Band edges are those of the unstrained bulk crystals in HSE06, plus any spin–orbit shift from r²SCAN in VASP, lined up by the atoms' potentials in each slab's middle, and followed to the interface along any field there.", "check_against_measurements": {"summary": "The valence offsets were compared with published measurements on 103 pairs, whatever face was measured, and the conduction offsets on 40, many of them derived from measured gaps. They were 0.91 and 0.93 eV off (root mean square). Half of the valence offsets were within 0.38 eV, but 19 missed by over 1 eV, and the worst by 3.9 eV. Sorted afterwards, those with a face that is said to be made neutral by a partly filled plane, or with a warning of a field, did no better than predicting no change, and those with a gap of over 6 eV were about 1.2 eV off. The work and the dipole are unchecked. About a fifth of the library was added after this comparison: most of its magnets, ordered alloys and semimetals, every crystal of over 24 atoms, and those with Pr, Nd or a noble gas.", "properties": {"valence offset": {"bar": "missed, with a mean error in a change of 0.92 eV, against a bar of 0.35 and 1.76 for predicting no change", "least_change_taken_as_resolved": "0.95 eV"}, "conduction offset": {"bar": "missed, with a mean error in a change of 0.70 eV, against a bar of 0.35 and 1.42 for predicting no change", "least_change_taken_as_resolved": "0.95 eV"}}}, "known_limit": "Our DFT code often warns that a k-mesh, which is shifted off Γ, lacks the crystal's symmetry. For 107 bulk crystals with that warning, the HSE06 gaps were within 0.1 eV of VASP's. Its effect on the slabs is untested.", "warnings": ["HSE06 can miss a magnet's gap by over 1 eV. It makes those of iron(III)'s and chromium(III)'s oxides too wide, and those of manganese(II)'s compounds too narrow.", "Nothing tests how far the two crystals would react in time, or whether this interface could be grown. Other faces, endings or oxygen contents can give very different values."], "caution": "Some of these results are doubtful; see the notes after them.", "substrate": {"formula": "InAs", "space_group": "F-43m", "lattice_lengths_A": [6.088, 6.088, 6.088], "face": "(110)", "cells_in_the_ending": 1, "outer_planes_before_relaxing": "InAs, InAs at 2.2 Å", "on_the_relaxed_bare_face": "each element's outermost atom lies at a depth of 0.0 Å for As and 0.7 Å for In", "hse06_gap_eV": 0.29, "r2scan_rvv10_gap_without_spin_orbit_coupling_eV": 0.12, "spin_orbit_coupling_included": true, "bare_ionisation_energy_eV": 5.13, "bare_electron_affinity_eV": 4.84}, "film": {"formula": "CrSBr", "space_group": "Pmmn", "lattice_lengths_A": [3.525, 4.746, 7.974], "face": "(001)", "cells_in_the_ending": 1, "outer_planes_before_relaxing": "Br, Cr at 1.8 Å, S at 2.2 Å", "on_the_relaxed_bare_face": "each element's outermost atom lies at a depth of 0.0 Å for Br, 1.8 Å for Cr and 2.1 Å for S", "note": "The lattice lengths are the unstrained crystal's, and the bare levels the strained film's.", "hse06_gap_eV": 1.73, "r2scan_rvv10_gap_without_spin_orbit_coupling_eV": 0.89, "spin_orbit_coupling_included": true, "bare_ionisation_energy_eV": 6.83, "bare_electron_affinity_eV": 5.1}, "fit": "3 cells of CrSBr(001) on 2 of InAs(110), with [110] along [001], in 52.4 Å² and 98 atoms; the film is strained by +4.7% and −0.3% in the plane and −2.4% along its normal", "values": {"valence_offset_eV": -1.07, "conduction_offset_eV": 0.37, "work_of_separation_J_per_m2": 0.18, "shortest_distance_across_A": 3.61, "interface_dipole_eV": 0.63, "alignment": "straddling (type I), with the lower conduction edge in InAs and the higher valence edge in InAs"}, "standard_errors": {}, "definitions": {"valence_offset_eV": "The film's valence edge less the substrate's.", "conduction_offset_eV": "The film's conduction edge less the substrate's.", "work_of_separation_J_per_m2": "The energy to part the interface into two relaxed slabs, with the film still strained.", "shortest_distance_across_A": "The shortest distance between an atom of the substrate and one of the film.", "interface_dipole_eV": "How far joining raises the film's levels against the substrate's, from where a common vacuum level puts them."}, "search": ["the learned potential PET-MAD, with D3's dispersion, relaxed 32 placings, and has a work of separation of 0.15 J/m² for this one", "InAs ends, before relaxing and in one cell of its face, in InAs, InAs at 2.2 Å", "CrSBr ends, before relaxing and in one cell of its face, in Br, Cr at 1.8 Å, S at 2.2 Å", "the potential has no spin, and was given Al in place of Cr", "in the search, magnetic CrSBr kept its bulk's structure throughout"], "other_endings": [], "bonding": "shortest distance across 3.61 Å (Br–As, the film's atom first); contacts within 1.17 times their covalent radii and 0.7 Å of both atoms' shortest: none", "magnetism": ["bulk CrSBr is ferromagnetic, with 3.1 µB on Cr and 3.0 µB for each formula unit, which came lowest from 7 collinear starts in VASP's r²SCAN before it was relaxed, though another nearly ties with it; longer and non-collinear orders weren't tried, and the real crystal's may differ", "in our DFT code's spheres, which differ from VASP's, its magnetic atoms nearest the interface have 2.8 µB on Cr, against 2.8 µB on Cr at the bare face; inside the slab they have 2.8 µB on Cr", "CrSBr's spin–orbit shifts are for one arbitrary direction of its spins", "with spins started as in the bulk, the joined cell has 54.1 µB, and its parts 54.0"], "moments_of_the_structures_atoms_bohr_magnetons": [-0.0, -0.0, -0.0, -0.0, -0.0, -0.0, -0.0, -0.0, -0.0, -0.0, -0.0, -0.0, -0.0, -0.0, -0.0, -0.0, -0.0, -0.0, -0.0, -0.0, -0.0, -0.0, -0.0, -0.0, -0.0, -0.0, -0.0, -0.0, -0.0, -0.0, -0.0, -0.0, -0.0, -0.0, -0.0, -0.0, -0.0, -0.0, 0.0, -0.0, -0.0, -0.0, -0.0, -0.0, 0.0, 2.77, -0.12, -0.12, 2.77, -0.0, -0.0, 2.77, -0.12, -0.12, 2.77, -0.0, -0.01, 2.8, -0.12, -0.12, 2.81, -0.01, 0.0, 2.77, -0.12, -0.12, 2.77, -0.0, -0.0, 2.77, -0.12, -0.12, 2.77, -0.0, -0.01, 2.81, -0.13, -0.12, 2.81, -0.01, 0.0, 2.77, -0.12, -0.12, 2.77, -0.0, -0.0, 2.77, -0.12, -0.12, 2.77, -0.0, -0.01, 2.81, -0.13, -0.12, 2.82, -0.01], "structure": {"cell_A": [[0.0, 6.088, 0.0], [-8.609, 0.0, 0.0], [0.0, 0.0, 60.48]], "symbols": "In As In As In As In As In As In As In As In As In As In As In As In As In As In As In As In As In As In As In As In As In As In As Br Cr S S Cr Br Br Cr S S Cr Br Br Cr S S Cr Br Br Cr S S Cr Br Br Cr S S Cr Br Br Cr S S Cr Br Br Cr S S Cr Br Br Cr S S Cr Br Br Cr S S Cr Br", "substrate_atoms": 44, "positions_from_the_learned_potential_A": [[-4.3, 0.43, 7.92], [-2.15, 1.72, 7.19], [-2.14, 3.03, 9.5], [-4.3, 4.55, 9.62], [-4.3, 0.02, 11.77], [-2.15, 1.55, 11.71], [-2.15, 3.04, 13.89], [-4.3, 4.57, 13.89], [-0.0, 6.09, 16.04], [-2.15, 1.52, 16.04], [-2.15, 3.04, 18.19], [-0.0, 4.57, 18.19], [-4.3, 0.0, 20.35], [-2.15, 1.52, 20.35], [-2.15, 3.04, 22.5], [-4.3, 4.57, 22.5], [-4.32, 0.02, 24.62], [-2.16, 1.55, 24.66], [-2.18, 3.03, 26.87], [-4.33, 4.55, 26.77], [-4.34, 0.43, 28.46], [-2.18, 1.72, 29.17], [-8.61, 0.43, 7.92], [-6.45, 1.72, 7.19], [-6.45, 3.03, 9.5], [-8.6, 4.55, 9.62], [-8.61, 0.02, 11.77], [-6.45, 1.55, 11.71], [-6.46, 3.04, 13.89], [0.0, 4.57, 13.89], [-4.3, 6.09, 16.04], [-6.46, 1.52, 16.04], [-6.46, 3.04, 18.19], [-4.3, 4.57, 18.19], [0.0, 0.0, 20.35], [-6.46, 1.52, 20.35], [-6.46, 3.04, 22.5], [0.0, 4.57, 22.5], [-0.0, 0.02, 24.62], [-6.46, 1.56, 24.68], [-6.48, 3.03, 26.9], [-0.02, 4.55, 26.77], [-0.03, 0.43, 28.46], [-6.49, 1.72, 29.22], [-3.21, 0.41, 53.29], [-4.65, 1.43, 51.56], [-6.08, 5.49, 51.16], [-3.21, 0.41, 49.99], [-4.65, 4.47, 49.59], [-6.08, 5.49, 47.86], [-3.21, 0.41, 45.51], [-4.65, 1.43, 43.78], [-6.08, 5.49, 43.39], [-3.21, 0.41, 42.21], [-4.65, 4.47, 41.81], [-6.08, 5.49, 40.08], [-3.21, 0.41, 37.73], [-4.65, 1.43, 36.0], [-6.08, 5.49, 35.61], [-3.21, 0.41, 34.43], [-4.65, 4.47, 34.03], [-6.08, 5.49, 32.3], [-6.08, 2.44, 53.29], [-7.52, 3.46, 51.56], [-0.34, 1.43, 51.16], [-6.08, 2.44, 49.99], [-7.52, 0.41, 49.59], [-0.34, 1.43, 47.86], [-6.08, 2.44, 45.51], [-7.52, 3.46, 43.78], [-0.34, 1.43, 43.39], [-6.08, 2.44, 42.21], [-7.52, 0.41, 41.81], [-0.34, 1.43, 40.08], [-6.08, 2.44, 37.73], [-7.52, 3.46, 36.0], [-0.34, 1.43, 35.61], [-6.08, 2.44, 34.43], [-7.52, 0.41, 34.03], [-0.34, 1.43, 32.3], [-0.34, 4.47, 53.29], [-1.78, 5.49, 51.56], [-3.21, 3.46, 51.16], [-0.34, 4.47, 49.99], [-1.78, 2.44, 49.59], [-3.21, 3.46, 47.86], [-0.34, 4.47, 45.51], [-1.78, 5.49, 43.78], [-3.21, 3.46, 43.39], [-0.34, 4.47, 42.21], [-1.78, 2.44, 41.81], [-3.21, 3.46, 40.08], [-0.34, 4.47, 37.73], [-1.78, 5.49, 36.0], [-3.21, 3.46, 35.61], [-0.34, 4.47, 34.43], [-1.78, 2.44, 34.03], [-3.21, 3.46, 32.3]], "relaxed_positions_A": [[-4.3, 0.43, 7.92], [-2.15, 1.72, 7.19], [-2.14, 3.03, 9.5], [-4.3, 4.55, 9.62], [-4.3, 0.02, 11.77], [-2.15, 1.55, 11.71], [-2.15, 3.04, 13.89], [-4.3, 4.57, 13.89], [0.0, 6.09, 16.04], [-2.15, 1.52, 16.04], [-2.15, 3.04, 18.19], [0.0, 4.57, 18.19], [-4.3, 0.0, 20.35], [-2.15, 1.52, 20.35], [-2.15, 3.04, 22.5], [-4.3, 4.57, 22.5], [-4.32, 0.02, 24.63], [-2.16, 1.55, 24.67], [-2.18, 3.03, 26.89], [-4.33, 4.56, 26.77], [-4.34, 0.43, 28.49], [-2.18, 1.71, 29.18], [-8.61, 0.43, 7.92], [-6.45, 1.72, 7.19], [-6.45, 3.03, 9.5], [-8.6, 4.55, 9.62], [-8.61, 0.02, 11.77], [-6.45, 1.55, 11.71], [-6.46, 3.04, 13.89], [0.0, 4.57, 13.89], [-4.3, 6.09, 16.04], [-6.46, 1.52, 16.04], [-6.46, 3.04, 18.19], [-4.3, 4.57, 18.19], [0.0, 0.0, 20.35], [-6.46, 1.52, 20.35], [-6.46, 3.04, 22.5], [0.0, 4.57, 22.5], [-0.01, 0.02, 24.63], [-6.47, 1.56, 24.68], [-6.48, 3.02, 26.91], [-0.02, 4.55, 26.77], [-0.02, 0.43, 28.49], [-6.48, 1.73, 29.22], [-3.21, 0.41, 53.33], [-4.65, 1.43, 51.6], [-6.08, 5.49, 51.2], [-3.21, 0.41, 50.03], [-4.65, 4.47, 49.63], [-6.08, 5.49, 47.9], [-3.21, 0.41, 45.55], [-4.65, 1.43, 43.82], [-6.08, 5.49, 43.43], [-3.21, 0.41, 42.25], [-4.65, 4.47, 41.85], [-6.08, 5.49, 40.12], [-3.21, 0.41, 37.77], [-4.65, 1.43, 35.99], [-6.08, 5.49, 35.65], [-3.21, 0.42, 34.39], [-4.65, 4.47, 34.05], [-6.08, 5.48, 32.24], [-6.08, 2.44, 53.33], [-7.52, 3.46, 51.6], [-0.34, 1.43, 51.2], [-6.08, 2.44, 50.03], [-7.52, 0.41, 49.63], [-0.34, 1.43, 47.9], [-6.08, 2.44, 45.55], [-7.52, 3.46, 43.82], [-0.34, 1.43, 43.43], [-6.08, 2.44, 42.25], [-7.52, 0.41, 41.85], [-0.34, 1.43, 40.12], [-6.08, 2.44, 37.77], [-7.52, 3.46, 35.99], [-0.34, 1.43, 35.65], [-6.08, 2.44, 34.39], [-7.51, 0.42, 34.05], [-0.33, 1.43, 32.26], [-0.34, 4.47, 53.33], [-1.78, 5.49, 51.6], [-3.21, 3.46, 51.2], [-0.34, 4.47, 50.03], [-1.78, 2.44, 49.63], [-3.21, 3.46, 47.9], [-0.34, 4.47, 45.55], [-1.78, 5.49, 43.82], [-3.21, 3.46, 43.43], [-0.34, 4.47, 42.25], [-1.78, 2.44, 41.85], [-3.21, 3.46, 40.12], [-0.34, 4.47, 37.77], [-1.78, 5.49, 35.99], [-3.21, 3.46, 35.65], [-0.34, 4.47, 34.39], [-1.78, 2.45, 34.05], [-3.22, 3.47, 32.25]], "largest_force_eV_per_A": 0.041}, "notes_on_the_results": {"warnings": ["r²SCAN all but closes InAs's gap, so its edges are less sure.", "The joined cell has next to no gap in r²SCAN, so the offsets depend on how the states there are filled.", "Real CrSBr is an antiferromagnet, whose ferromagnetic layers alternate in direction."]}, "run_times": ["structure search with the learned potential PET-MAD and D3 (98 atoms): 157 s on 16 vCPUs (AMD EPYC).", "r²SCAN+rVV10 potentials and edges of a bulk crystal in our DFT code, 2 runs (2 to 6 atoms): 4 to 9 s each on 16 vCPUs (AMD EPYC).", "HSE06 band edges of a bulk crystal in our DFT code, 2 runs (2 to 6 atoms): 6 to 20 s each on 16 vCPUs (AMD EPYC, Intel Xeon).", "r²SCAN+rVV10 relaxation of a slab in our DFT code, 3 runs (44 to 98 atoms): 39 to 2,085 s each on 16 vCPUs (AMD EPYC, Intel Xeon).", "r²SCAN+rVV10 single point of a slab in our DFT code (98 atoms): 498 s on 60 vCPUs (AMD EPYC).", "r²SCAN+rVV10 single point of a slab in our DFT code, 2 runs (44 to 54 atoms): 24 to 114 s each on 16 vCPUs (AMD EPYC, Intel Xeon)."]}